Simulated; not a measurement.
{"material": "P6₃/m Ba₄Ta₂O₉(0001) on I-42d ZnGeP₂(101)", "family": "junctions of semiconductors and insulators", "design": {"substrate": "ZnGeP2", "film": "Ba4Ta2O9", "fit": 1}, "method": "One abrupt interface between two stoichiometric slabs in vacuum, at 0 K, with the film strained to the substrate. Indices are on the axes of each space group's standard setting. Each crystal was relaxed beforehand in r²SCAN+rVV10 in VASP. The learned potential PET-MAD ranked its faces and endings, and with D3 chose the arrangement, and but for magnetic metals and some other magnets set the film's thinning and inner displacements and each slab's far face, which DFT holds as they are. r²SCAN+rVV10 in our DFT code (PAW, 480 eV, dipole correction) relaxed up to 6 Å on each side of the interface, and the same atoms of each slab alone, for up to three pairs of endings. The values are those of the pair with the highest work of separation less the cost of its two cuts, which is the potential's less what the bare slabs gain in DFT. Band edges are those of the unstrained bulk crystals in HSE06, plus any spin–orbit shift from r²SCAN in VASP, lined up by the atoms' potentials in each slab's middle, and followed to the interface along any field there.", "check_against_measurements": {"summary": "The valence offsets were compared with published measurements on 103 pairs, whatever face was measured, and the conduction offsets on 40, many of them derived from measured gaps. They were 0.91 and 0.93 eV off (root mean square). Half of the valence offsets were within 0.38 eV, but 19 missed by over 1 eV, and the worst by 3.9 eV. Sorted afterwards, those with a face that is said to be made neutral by a partly filled plane, or with a warning of a field, did no better than predicting no change, and those with a gap of over 6 eV were about 1.2 eV off. The work and the dipole are unchecked. About a fifth of the library was added after this comparison: most of its magnets, ordered alloys and semimetals, every crystal of over 24 atoms, and those with Pr, Nd or a noble gas.", "properties": {"valence offset": {"bar": "missed, with a mean error in a change of 0.92 eV, against a bar of 0.35 and 1.76 for predicting no change", "least_change_taken_as_resolved": "0.95 eV"}, "conduction offset": {"bar": "missed, with a mean error in a change of 0.70 eV, against a bar of 0.35 and 1.42 for predicting no change", "least_change_taken_as_resolved": "0.95 eV"}}}, "known_limit": "Our DFT code often warns that a k-mesh, which is shifted off Γ, lacks the crystal's symmetry. For 107 bulk crystals with that warning, the HSE06 gaps were within 0.1 eV of VASP's. Its effect on the slabs is untested.", "warnings": ["Only those faces of Ba₄Ta₂O₉ that have small cells were tried, so it may have one of lower energy.", "Nothing tests how far the two crystals would react in time, or whether this interface could be grown. Other faces, endings or oxygen contents can give very different values."], "caution": "Some of these results are doubtful; see the notes after them.", "substrate": {"formula": "ZnGeP2", "space_group": "I-42d", "lattice_lengths_A": [5.432, 5.432, 10.681], "face": "(101)", "cells_in_the_ending": 2, "outer_planes_before_relaxing": "Zn, P at 0.6 Å, Zn at 1.2 Å, P₂ at 1.8 Å", "on_the_relaxed_bare_face": "each element's outermost atom lies at a depth of 0.0 Å for P, 0.4 Å for Zn and 2.0 Å for Ge", "hse06_gap_eV": 1.87, "r2scan_rvv10_gap_without_spin_orbit_coupling_eV": 1.39, "spin_orbit_coupling_included": true, "bare_ionisation_energy_eV": 5.47, "bare_electron_affinity_eV": 3.61}, "film": {"formula": "Ba4Ta2O9", "space_group": "P6_3/m", "lattice_lengths_A": [6.069, 6.069, 16.417], "face": "(0001)", "cells_in_the_ending": 2, "outer_planes_before_relaxing": "Ba, O₆ at 1.8 Å, Ba₂ at 2.2 Å, Ta₂ at 2.6 Å", "on_the_relaxed_bare_face": "each element's outermost atom lies at a depth of 0.0 Å for Ba, 1.3 Å for O and 2.3 Å for Ta", "note": "The lattice lengths are the unstrained crystal's, and the bare levels the strained film's.", "hse06_gap_eV": 5.6, "r2scan_rvv10_gap_without_spin_orbit_coupling_eV": 4.56, "spin_orbit_coupling_included": true, "bare_ionisation_energy_eV": 4.41, "bare_electron_affinity_eV": -1.19}, "fit": "4 cells of Ba₄Ta₂O₉(0001) on 4 of ZnGeP₂(101), with [1-100] along [010], in 130.2 Å² and 340 atoms; the film is strained by +3.4% and −1.3% in the plane and −1.0% along its normal", "values": {"valence_offset_eV": -1.29, "conduction_offset_eV": 2.44, "work_of_separation_J_per_m2": 0.66, "shortest_distance_across_A": 1.93, "interface_dipole_eV": -2.35, "alignment": "straddling (type I), with the lower conduction edge in ZnGeP₂ and the higher valence edge in ZnGeP₂"}, "standard_errors": {}, "definitions": {"valence_offset_eV": "The film's valence edge less the substrate's.", "conduction_offset_eV": "The film's conduction edge less the substrate's.", "work_of_separation_J_per_m2": "The energy to part the interface into two relaxed slabs, with the film still strained.", "shortest_distance_across_A": "The shortest distance between an atom of the substrate and one of the film.", "interface_dipole_eV": "How far joining raises the film's levels against the substrate's, from where a common vacuum level puts them."}, "search": ["the learned potential PET-MAD, with D3's dispersion, relaxed 64 placings of 2 pairs of endings, and has a work of separation of 0.71 J/m² for this one", "ZnGeP₂(101) is made neutral by a partly filled outer plane, and ends, before relaxing and in 2 cells of its face, in Zn, P at 0.6 Å, Zn at 1.2 Å, P₂ at 1.8 Å", "Ba₄Ta₂O₉(0001) is made neutral by a partly filled outer plane, and ends, before relaxing and in 2 cells of its face, in Ba, O₆ at 1.8 Å, Ba₂ at 2.2 Å, Ta₂ at 2.6 Å"], "other_endings": ["in the same DFT with ZnGeP₂ ending in P, Zn₂ at 0.6 Å, P₂ at 1.2 Å, Ge₂ at 1.8 Å, which ranks 0.59 J/m² behind: valence offset −0.54 eV, conduction offset +3.20 eV, dipole −1.51 eV and work of separation 0.16 J/m², with a bare ionisation energy of 5.39 eV for ZnGeP₂ and Ba–P nearest across (its joined cell's furthest atom, of Zn, moved 1.06 Å; less sure, for next to no gap in the joined cell and a rearranged bare slab)"], "bonding": "shortest distance across 1.93 Å (O–Zn, the film's atom first); contacts within 1.17 times their covalent radii and 0.7 Å of both atoms' shortest: O–Zn 2.3 per nm² at 1.93–2.05 Å, Ba–Zn 0.8 per nm² at 3.12 Å, Ba–P 5.4 per nm² at 3.22–3.68 Å", "structure": {"cell_A": [[10.864, 0.0, 0.0], [0.0, 11.983, 0.0], [0.0, 0.0, 64.0]], "symbols": "Zn P Zn P P Ge Ge P P Ge Ge P P Zn Zn P P Zn Zn P P Ge Ge P P Ge Ge P P Zn Zn P P Zn Zn P P Ge Ge P P Ge Ge P P Zn Zn P P Zn Zn P P Ge Ge P P Ge Ge P P Zn Zn P P Zn Zn P P Ge Ge P P Ge Ge P P Zn P Zn Zn P Zn P P Ge Ge P P Ge Ge P P Zn Zn P P Zn Zn P P Ge Ge P P Ge Ge P P Zn Zn P P Zn Zn P P Ge Ge P P Ge Ge P P Zn Zn P P Zn Zn P P Ge Ge P P Ge Ge P P Zn Zn P P Zn Zn P P Ge Ge P P Ge Ge P P Zn P Zn Ba O O O O O O Ba Ba Ta Ta Ba O O O Ba O O O Ta Ta Ba Ba O O O O O O Ba Ba O O O O O O Ba Ba Ta Ta Ba O O O Ba O O O Ta Ta Ba Ba O O O O O O Ba Ba O O O O O O Ba Ba Ta Ta Ba O O O Ba O O O Ta Ta Ba Ba O O O O O O Ba Ba O O O O O O Ba Ba Ta Ta Ba O O O Ba O O O Ta Ta Ba Ba O O O O O O Ba Ba O O O O O O Ba Ba Ta Ta Ba O O O Ba O O O Ta Ta Ba Ba O O O O O O Ba Ba O O O O O O Ba Ba Ta Ta Ba O O O Ba O O O Ta Ta Ba Ba O O O O O O Ba", "substrate_atoms": 160, "positions_from_the_learned_potential_A": [[2.64, 6.19, 7.9], [1.01, 7.6, 7.46], [2.31, 9.18, 8.62], [1.2, 11.24, 8.79], [4.22, 4.93, 8.86], [2.42, 0.82, 9.91], [0.01, 6.86, 9.43], [4.07, 8.68, 10.06], [1.33, 2.78, 9.86], [10.83, 10.49, 10.64], [2.74, 4.49, 10.65], [4.11, 0.34, 11.33], [1.36, 6.29, 11.26], [0.04, 2.2, 11.83], [2.69, 8.11, 11.89], [1.31, 9.93, 12.48], [4.06, 3.95, 12.49], [2.69, 11.72, 13.13], [0.0, 5.75, 13.08], [1.36, 1.57, 13.72], [4.07, 7.56, 13.72], [2.72, 3.36, 14.3], [0.0, 9.36, 14.3], [4.1, 11.16, 14.91], [1.38, 5.17, 14.91], [0.0, 0.98, 15.51], [2.72, 6.98, 15.51], [4.07, 2.78, 16.1], [1.36, 8.77, 16.1], [0.0, 4.6, 16.72], [2.72, 10.59, 16.72], [1.34, 0.41, 17.33], [4.05, 6.4, 17.33], [2.72, 2.22, 17.93], [0.0, 8.21, 17.93], [1.36, 4.03, 18.56], [4.07, 10.02, 18.56], [2.72, 5.83, 19.14], [0.0, 11.82, 19.14], [4.1, 1.64, 19.75], [1.38, 7.63, 19.75], [0.0, 3.45, 20.35], [2.72, 9.44, 20.35], [4.07, 5.24, 20.94], [1.36, 11.23, 20.94], [0.0, 7.06, 21.56], [2.72, 1.07, 21.56], [1.34, 2.87, 22.17], [4.05, 8.86, 22.17], [2.72, 4.68, 22.77], [0.0, 10.67, 22.77], [1.36, 6.49, 23.4], [4.07, 0.5, 23.4], [2.72, 8.29, 23.98], [0.0, 2.3, 23.98], [4.1, 4.1, 24.59], [1.38, 10.1, 24.59], [0.0, 5.91, 25.19], [2.72, 11.9, 25.19], [4.07, 7.7, 25.78], [1.36, 1.71, 25.78], [10.84, 9.54, 26.36], [2.71, 3.55, 26.39], [1.32, 5.34, 27.0], [4.07, 11.32, 27.0], [2.79, 7.05, 27.68], [10.82, 1.17, 27.57], [1.42, 8.93, 28.14], [4.14, 3.03, 28.15], [2.71, 10.75, 28.81], [10.82, 4.76, 28.79], [4.03, 6.49, 29.7], [1.47, 0.63, 29.32], [10.58, 8.45, 29.55], [2.81, 2.49, 29.93], [3.94, 10.03, 30.72], [1.44, 4.26, 30.46], [10.34, 0.17, 30.39], [3.87, 1.87, 31.82], [0.1, 3.31, 32.08], [8.08, 6.19, 7.9], [6.44, 7.6, 7.46], [7.74, 9.18, 8.62], [6.63, 11.24, 8.79], [9.65, 4.93, 8.86], [7.86, 0.82, 9.91], [5.44, 6.86, 9.43], [9.5, 8.68, 10.06], [6.76, 2.78, 9.86], [5.39, 10.49, 10.64], [8.17, 4.49, 10.65], [9.55, 0.34, 11.33], [6.79, 6.29, 11.26], [5.48, 2.2, 11.83], [8.13, 8.11, 11.89], [6.75, 9.93, 12.48], [9.49, 3.95, 12.49], [8.12, 11.72, 13.13], [5.44, 5.75, 13.08], [6.79, 1.57, 13.72], [9.51, 7.56, 13.72], [8.15, 3.36, 14.3], [5.43, 9.36, 14.3], [9.53, 11.16, 14.91], [6.81, 5.17, 14.91], [5.43, 0.98, 15.51], [8.15, 6.98, 15.51], [9.51, 2.78, 16.1], [6.79, 8.77, 16.1], [5.43, 4.6, 16.72], [8.15, 10.59, 16.72], [6.77, 0.41, 17.33], [9.48, 6.4, 17.33], [8.15, 2.22, 17.93], [5.43, 8.21, 17.93], [6.79, 4.03, 18.56], [9.51, 10.02, 18.56], [8.15, 5.83, 19.14], [5.43, 11.82, 19.14], [9.53, 1.64, 19.75], [6.81, 7.63, 19.75], [5.43, 3.45, 20.35], [8.15, 9.44, 20.35], [9.51, 5.24, 20.94], [6.79, 11.23, 20.94], [5.43, 7.06, 21.56], [8.15, 1.07, 21.56], [6.77, 2.87, 22.17], [9.48, 8.86, 22.17], [8.15, 4.68, 22.77], [5.43, 10.67, 22.77], [6.79, 6.49, 23.4], [9.51, 0.5, 23.4], [8.15, 8.29, 23.98], [5.43, 2.3, 23.98], [9.53, 4.1, 24.59], [6.81, 10.1, 24.59], [5.43, 5.91, 25.19], [8.15, 11.9, 25.19], [9.51, 7.7, 25.78], [6.79, 1.71, 25.78], [5.41, 9.52, 26.36], [8.11, 3.56, 26.39], [6.74, 5.34, 27.08], [9.45, 11.32, 27.02], [8.2, 7.08, 27.7], [5.43, 1.16, 27.61], [6.79, 8.93, 28.19], [9.45, 2.98, 28.18], [8.06, 10.77, 28.84], [5.48, 4.74, 29.02], [9.48, 6.48, 29.7], [6.78, 0.61, 29.45], [5.18, 8.42, 29.69], [8.14, 2.46, 30.04], [9.4, 10.05, 30.63], [6.91, 4.23, 30.83], [5.05, 0.12, 30.91], [9.37, 1.69, 31.78], [5.79, 3.07, 32.69], [6.92, 9.05, 56.54], [5.49, 4.3, 55.11], [6.46, 7.07, 55.25], [3.56, 6.52, 55.08], [0.18, 7.46, 55.03], [0.78, 4.32, 55.05], [8.81, 3.41, 55.11], [8.89, 6.07, 54.61], [3.11, 9.06, 54.75], [5.14, 6.02, 54.27], [10.54, 9.06, 54.26], [6.94, 9.03, 52.67], [4.72, 7.49, 52.79], [6.68, 5.72, 52.78], [4.11, 4.9, 52.79], [1.48, 6.03, 52.96], [10.03, 4.53, 52.73], [1.21, 8.78, 52.79], [9.5, 7.89, 52.74], [5.15, 6.04, 51.28], [10.58, 9.04, 51.28], [8.76, 6.07, 50.84], [3.33, 9.06, 50.84], [3.51, 6.47, 50.42], [5.61, 4.4, 50.47], [6.36, 7.2, 50.42], [8.94, 3.47, 50.42], [0.18, 7.39, 50.47], [0.93, 4.2, 50.42], [6.96, 9.05, 48.7], [1.53, 6.06, 48.7], [10.42, 5.65, 46.99], [8.32, 7.72, 46.94], [7.56, 4.91, 46.99], [4.99, 8.64, 46.99], [2.88, 4.72, 46.94], [2.13, 7.91, 46.99], [5.17, 6.05, 46.57], [10.6, 9.04, 46.57], [8.78, 6.07, 46.13], [3.35, 9.07, 46.13], [6.99, 9.07, 44.64], [9.27, 4.61, 44.64], [7.25, 6.36, 44.64], [9.82, 7.22, 44.64], [1.56, 6.08, 44.64], [3.84, 7.6, 44.64], [1.82, 3.37, 44.64], [4.39, 4.22, 44.64], [8.78, 6.07, 43.16], [3.35, 9.07, 43.16], [5.17, 6.05, 42.71], [10.6, 9.04, 42.71], [8.32, 7.72, 42.35], [7.56, 4.91, 42.3], [10.42, 5.65, 42.29], [2.89, 4.72, 42.35], [2.13, 7.91, 42.3], [4.99, 8.65, 42.29], [6.97, 9.05, 40.58], [1.53, 6.06, 40.58], [5.61, 4.4, 38.82], [6.36, 7.21, 38.86], [3.51, 6.47, 38.87], [0.18, 7.4, 38.82], [0.93, 4.21, 38.86], [8.94, 3.47, 38.87], [8.76, 6.07, 38.45], [3.33, 9.07, 38.45], [5.14, 6.05, 37.99], [10.57, 9.04, 37.98], [6.95, 9.01, 36.28], [4.6, 7.49, 36.54], [6.58, 5.72, 36.44], [4.04, 4.87, 36.54], [1.42, 6.04, 36.55], [10.08, 4.44, 36.49], [1.24, 8.69, 36.5], [9.52, 7.85, 36.57], [5.01, 6.02, 35.01], [10.57, 8.87, 35.0], [8.46, 5.97, 34.31], [3.59, 9.12, 34.63], [3.28, 6.4, 34.25], [5.47, 4.42, 34.09], [6.1, 7.3, 34.22], [8.69, 3.31, 34.38], [10.81, 7.1, 34.3], [0.61, 3.96, 33.82], [1.58, 6.75, 32.48], [6.92, 3.06, 56.54], [5.49, 10.3, 55.11], [6.46, 1.07, 55.25], [3.56, 0.53, 55.08], [0.18, 1.47, 55.03], [0.78, 10.31, 55.05], [8.81, 9.4, 55.11], [8.89, 0.08, 54.61], [3.11, 3.07, 54.75], [5.14, 0.03, 54.27], [10.54, 3.07, 54.26], [6.94, 3.04, 52.67], [4.72, 1.5, 52.79], [6.68, 11.71, 52.78], [4.11, 10.89, 52.79], [1.48, 0.04, 52.96], [10.03, 10.52, 52.73], [1.21, 2.78, 52.79], [9.5, 1.9, 52.74], [5.15, 0.05, 51.28], [10.58, 3.05, 51.28], [8.76, 0.07, 50.84], [3.33, 3.07, 50.84], [3.51, 0.47, 50.42], [5.61, 10.39, 50.47], [6.36, 1.21, 50.42], [8.94, 9.46, 50.42], [0.18, 1.4, 50.47], [0.93, 10.2, 50.42], [6.96, 3.06, 48.7], [1.53, 0.07, 48.7], [10.42, 11.64, 46.99], [8.32, 1.72, 46.94], [7.56, 10.9, 46.99], [4.99, 2.65, 46.99], [2.88, 10.71, 46.94], [2.13, 1.92, 46.99], [5.17, 0.06, 46.57], [10.6, 3.05, 46.57], [8.78, 0.08, 46.13], [3.35, 3.08, 46.13], [6.99, 3.08, 44.64], [9.27, 10.6, 44.64], [7.25, 0.37, 44.64], [9.82, 1.23, 44.64], [1.56, 0.09, 44.64], [3.84, 1.61, 44.64], [1.82, 9.36, 44.64], [4.39, 10.21, 44.64], [8.78, 0.08, 43.16], [3.35, 3.08, 43.16], [5.17, 0.06, 42.71], [10.6, 3.05, 42.71], [8.32, 1.73, 42.35], [7.56, 10.91, 42.3], [10.42, 11.64, 42.29], [2.89, 10.71, 42.35], [2.13, 1.92, 42.3], [4.99, 2.66, 42.29], [6.97, 3.06, 40.58], [1.53, 0.07, 40.58], [5.61, 10.39, 38.82], [6.36, 1.21, 38.86], [3.51, 0.48, 38.87], [0.18, 1.41, 38.82], [0.93, 10.2, 38.86], [8.94, 9.47, 38.87], [8.76, 0.08, 38.45], [3.33, 3.07, 38.45], [5.14, 0.05, 38.01], [10.57, 3.06, 38.01], [6.88, 3.01, 36.46], [4.56, 1.56, 36.58], [6.62, 11.91, 36.45], [4.16, 10.86, 36.56], [1.46, 0.03, 36.62], [10.17, 10.43, 36.45], [1.18, 2.75, 36.47], [9.48, 1.84, 36.61], [5.06, 0.18, 35.04], [10.36, 2.89, 35.08], [8.44, 11.9, 34.37], [3.11, 3.1, 34.69], [3.25, 0.26, 34.43], [5.71, 10.63, 34.21], [5.96, 1.55, 34.06], [8.95, 9.37, 34.24], [0.03, 1.19, 34.36], [1.06, 9.63, 33.86], [1.49, 11.82, 32.73]], "relaxed_positions_A": [[2.64, 6.19, 7.9], [1.01, 7.6, 7.46], [2.31, 9.18, 8.62], [1.2, 11.24, 8.79], [4.22, 4.93, 8.86], [2.42, 0.82, 9.91], [0.01, 6.86, 9.43], [4.07, 8.68, 10.06], [1.33, 2.78, 9.86], [10.83, 10.49, 10.64], [2.74, 4.49, 10.65], [4.11, 0.34, 11.33], [1.36, 6.29, 11.26], [0.04, 2.2, 11.83], [2.69, 8.11, 11.89], [1.31, 9.93, 12.48], [4.06, 3.95, 12.49], [2.69, 11.72, 13.13], [0.0, 5.75, 13.08], [1.36, 1.57, 13.72], [4.07, 7.56, 13.72], [2.72, 3.36, 14.3], [0.0, 9.36, 14.3], [4.1, 11.16, 14.91], [1.38, 5.17, 14.91], [0.0, 0.98, 15.51], [2.72, 6.98, 15.51], [4.07, 2.78, 16.1], [1.36, 8.77, 16.1], [0.0, 4.6, 16.72], [2.72, 10.59, 16.72], [1.34, 0.41, 17.33], [4.05, 6.4, 17.33], [2.72, 2.22, 17.93], [0.0, 8.21, 17.93], [1.36, 4.03, 18.56], [4.07, 10.02, 18.56], [2.72, 5.83, 19.14], [0.0, 11.82, 19.14], [4.1, 1.64, 19.75], [1.38, 7.63, 19.75], [0.0, 3.45, 20.35], [2.72, 9.44, 20.35], [4.07, 5.24, 20.94], [1.36, 11.23, 20.94], [0.0, 7.06, 21.56], [2.72, 1.07, 21.56], [1.34, 2.87, 22.17], [4.05, 8.86, 22.17], [2.72, 4.68, 22.77], [0.0, 10.67, 22.77], [1.36, 6.49, 23.4], [4.07, 0.5, 23.4], [2.72, 8.29, 23.98], [0.0, 2.3, 23.98], [4.1, 4.1, 24.59], [1.38, 10.1, 24.59], [0.0, 5.91, 25.19], [2.72, 11.9, 25.19], [4.07, 7.7, 25.78], [1.36, 1.71, 25.78], [10.84, 9.53, 26.37], [2.71, 3.55, 26.39], [1.32, 5.34, 27.01], [4.07, 11.33, 27.0], [2.79, 7.06, 27.68], [10.82, 1.18, 27.57], [1.43, 8.94, 28.16], [4.12, 3.02, 28.16], [2.71, 10.78, 28.81], [10.82, 4.75, 28.79], [4.03, 6.48, 29.7], [1.44, 0.64, 29.33], [10.52, 8.47, 29.48], [2.8, 2.48, 29.97], [3.91, 10.05, 30.7], [1.43, 4.28, 30.48], [10.34, 0.17, 30.41], [3.85, 1.87, 31.85], [0.09, 3.3, 32.12], [8.08, 6.19, 7.9], [6.44, 7.6, 7.46], [7.74, 9.18, 8.62], [6.63, 11.24, 8.79], [9.65, 4.93, 8.86], [7.86, 0.82, 9.91], [5.44, 6.86, 9.43], [9.5, 8.68, 10.06], [6.76, 2.78, 9.86], [5.39, 10.49, 10.64], [8.17, 4.49, 10.65], [9.55, 0.34, 11.33], [6.79, 6.29, 11.26], [5.48, 2.2, 11.83], [8.13, 8.11, 11.89], [6.75, 9.93, 12.48], [9.49, 3.95, 12.49], [8.12, 11.72, 13.13], [5.44, 5.75, 13.08], [6.79, 1.57, 13.72], [9.51, 7.56, 13.72], [8.15, 3.36, 14.3], [5.43, 9.36, 14.3], [9.53, 11.16, 14.91], [6.81, 5.17, 14.91], [5.43, 0.98, 15.51], [8.15, 6.98, 15.51], [9.51, 2.78, 16.1], [6.79, 8.77, 16.1], [5.43, 4.6, 16.72], [8.15, 10.59, 16.72], [6.77, 0.41, 17.33], [9.48, 6.4, 17.33], [8.15, 2.22, 17.93], [5.43, 8.21, 17.93], [6.79, 4.03, 18.56], [9.51, 10.02, 18.56], [8.15, 5.83, 19.14], [5.43, 11.82, 19.14], [9.53, 1.64, 19.75], [6.81, 7.63, 19.75], [5.43, 3.45, 20.35], [8.15, 9.44, 20.35], [9.51, 5.24, 20.94], [6.79, 11.23, 20.94], [5.43, 7.06, 21.56], [8.15, 1.07, 21.56], [6.77, 2.87, 22.17], [9.48, 8.86, 22.17], [8.15, 4.68, 22.77], [5.43, 10.67, 22.77], [6.79, 6.49, 23.4], [9.51, 0.5, 23.4], [8.15, 8.29, 23.98], [5.43, 2.3, 23.98], [9.53, 4.1, 24.59], [6.81, 10.1, 24.59], [5.43, 5.91, 25.19], [8.15, 11.9, 25.19], [9.51, 7.7, 25.78], [6.79, 1.71, 25.78], [5.41, 9.53, 26.36], [8.11, 3.56, 26.39], [6.74, 5.33, 27.08], [9.45, 11.32, 27.03], [8.17, 7.08, 27.66], [5.43, 1.17, 27.62], [6.8, 8.93, 28.19], [9.45, 2.97, 28.18], [8.05, 10.79, 28.83], [5.48, 4.73, 29.01], [9.47, 6.49, 29.65], [6.77, 0.61, 29.46], [5.13, 8.43, 29.64], [8.14, 2.45, 30.05], [9.35, 10.05, 30.63], [6.91, 4.22, 30.82], [5.05, 0.13, 30.96], [9.35, 1.68, 31.81], [5.8, 3.07, 32.72], [6.93, 9.06, 56.57], [5.49, 4.32, 55.14], [6.46, 7.08, 55.28], [3.57, 6.54, 55.11], [0.19, 7.48, 55.06], [0.78, 4.34, 55.07], [8.81, 3.43, 55.13], [8.9, 6.09, 54.64], [3.11, 9.08, 54.77], [5.14, 6.04, 54.29], [10.55, 9.07, 54.28], [6.95, 9.04, 52.69], [4.73, 7.51, 52.82], [6.69, 5.73, 52.8], [4.12, 4.92, 52.81], [1.49, 6.05, 52.99], [10.03, 4.54, 52.76], [1.21, 8.79, 52.81], [9.5, 7.91, 52.76], [5.15, 6.06, 51.31], [10.59, 9.05, 51.31], [8.76, 6.08, 50.86], [3.33, 9.08, 50.86], [3.51, 6.48, 50.44], [5.62, 4.41, 50.5], [6.37, 7.22, 50.44], [8.95, 3.49, 50.44], [0.18, 7.41, 50.5], [0.94, 4.22, 50.44], [6.97, 9.07, 48.73], [1.54, 6.07, 48.73], [10.42, 5.66, 47.02], [8.32, 7.73, 46.96], [7.57, 4.93, 47.01], [4.99, 8.66, 47.02], [2.89, 4.74, 46.96], [2.14, 7.92, 47.01], [5.17, 6.06, 46.6], [10.61, 9.06, 46.6], [8.78, 6.09, 46.15], [3.35, 9.08, 46.15], [7.0, 9.09, 44.67], [9.28, 4.62, 44.67], [7.26, 6.38, 44.67], [9.83, 7.23, 44.67], [1.57, 6.09, 44.67], [3.85, 7.62, 44.67], [1.83, 3.38, 44.67], [4.4, 4.24, 44.67], [8.78, 6.09, 43.18], [3.35, 9.08, 43.18], [5.17, 6.06, 42.73], [10.6, 9.06, 42.73], [8.32, 7.73, 42.37], [7.57, 4.93, 42.32], [10.42, 5.67, 42.31], [2.89, 4.74, 42.37], [2.14, 7.93, 42.32], [4.99, 8.66, 42.31], [6.97, 9.07, 40.6], [1.54, 6.07, 40.6], [5.62, 4.42, 38.84], [6.37, 7.22, 38.88], [3.51, 6.49, 38.89], [0.18, 7.41, 38.84], [0.94, 4.23, 38.88], [8.95, 3.49, 38.89], [8.76, 6.09, 38.47], [3.33, 9.08, 38.47], [5.15, 6.06, 38.03], [10.57, 9.05, 38.01], [6.95, 9.01, 36.36], [4.61, 7.5, 36.57], [6.59, 5.73, 36.47], [4.06, 4.88, 36.57], [1.45, 6.05, 36.61], [10.08, 4.46, 36.51], [1.24, 8.7, 36.52], [9.5, 7.87, 36.59], [5.02, 6.02, 35.05], [10.57, 8.87, 35.04], [8.46, 5.99, 34.43], [3.6, 9.12, 34.66], [3.28, 6.39, 34.3], [5.49, 4.42, 34.12], [6.09, 7.31, 34.26], [8.71, 3.34, 34.39], [10.8, 7.08, 34.37], [0.63, 3.99, 33.84], [1.54, 6.71, 32.59], [6.93, 3.07, 56.57], [5.49, 10.31, 55.14], [6.46, 1.09, 55.28], [3.57, 0.55, 55.11], [0.19, 1.48, 55.06], [0.78, 10.33, 55.07], [8.81, 9.42, 55.13], [8.9, 0.1, 54.64], [3.11, 3.09, 54.77], [5.14, 0.04, 54.29], [10.55, 3.08, 54.28], [6.95, 3.05, 52.69], [4.73, 1.51, 52.82], [6.69, 11.73, 52.8], [4.12, 10.91, 52.81], [1.49, 0.06, 52.99], [10.03, 10.53, 52.76], [1.21, 2.8, 52.81], [9.5, 1.92, 52.76], [5.15, 0.07, 51.31], [10.59, 3.06, 51.31], [8.76, 0.09, 50.86], [3.33, 3.09, 50.86], [3.51, 0.49, 50.44], [5.62, 10.4, 50.5], [6.37, 1.22, 50.44], [8.95, 9.48, 50.44], [0.18, 1.42, 50.5], [0.94, 10.21, 50.44], [6.97, 3.08, 48.73], [1.54, 0.08, 48.73], [10.42, 11.66, 47.02], [8.32, 1.74, 46.96], [7.57, 10.92, 47.01], [4.99, 2.67, 47.02], [2.89, 10.73, 46.96], [2.14, 1.93, 47.01], [5.17, 0.07, 46.6], [10.61, 3.07, 46.6], [8.78, 0.1, 46.15], [3.35, 3.09, 46.15], [7.0, 3.1, 44.67], [9.28, 10.61, 44.67], [7.26, 0.39, 44.67], [9.83, 1.24, 44.67], [1.57, 0.1, 44.67], [3.85, 1.63, 44.67], [1.83, 9.37, 44.67], [4.4, 10.23, 44.67], [8.78, 0.1, 43.18], [3.35, 3.09, 43.18], [5.17, 0.07, 42.73], [10.6, 3.07, 42.73], [8.32, 1.74, 42.37], [7.57, 10.92, 42.32], [10.42, 11.66, 42.31], [2.89, 10.73, 42.37], [2.14, 1.93, 42.32], [4.99, 2.67, 42.31], [6.97, 3.08, 40.6], [1.54, 0.08, 40.6], [5.62, 10.41, 38.84], [6.37, 1.23, 38.88], [3.51, 0.49, 38.89], [0.18, 1.42, 38.84], [0.94, 10.22, 38.88], [8.95, 9.48, 38.89], [8.76, 0.09, 38.47], [3.33, 3.09, 38.47], [5.15, 0.06, 38.04], [10.58, 3.07, 38.04], [6.87, 3.02, 36.5], [4.56, 1.57, 36.59], [6.63, 11.91, 36.47], [4.16, 10.87, 36.58], [1.49, 0.05, 36.68], [10.18, 10.45, 36.47], [1.18, 2.78, 36.5], [9.47, 1.86, 36.62], [5.06, 0.17, 35.07], [10.36, 2.92, 35.11], [8.46, 11.92, 34.47], [3.12, 3.1, 34.73], [3.24, 0.25, 34.47], [5.71, 10.64, 34.22], [5.96, 1.55, 34.09], [8.97, 9.39, 34.26], [0.05, 1.21, 34.39], [1.06, 9.57, 33.85], [1.46, 11.83, 32.8]], "largest_force_eV_per_A": 0.02}, "notes_on_the_results": {"warnings": ["ZnGeP₂'s bare levels, and so the dipole, are those of its partly filled plane, and may be far from a real surface's. So may the line-up, where the crystals hardly bond.", "Ba₄Ta₂O₉'s bare levels, and so the dipole, are those of its partly filled plane, and may be far from a real surface's. So may the line-up, where the crystals hardly bond."]}, "run_times": ["structure search with the learned potential PET-MAD and D3 (340 atoms): 1,191 s on 16 vCPUs (AMD EPYC).", "r²SCAN+rVV10 potentials and edges of a bulk crystal in our DFT code, 2 runs (8 to 30 atoms): 5 to 9 s each on 16 vCPUs (AMD EPYC).", "HSE06 band edges of a bulk crystal in our DFT code (8 atoms): 21 s on 16 vCPUs (AMD EPYC).", "HSE06 band edges of a bulk crystal in our DFT code (30 atoms): 21 s on 60 vCPUs (AMD EPYC).", "r²SCAN+rVV10 relaxation of a slab in our DFT code, 2 runs (340 atoms): 2,778 to 3,404 s each on 60 vCPUs (Intel Xeon).", "r²SCAN+rVV10 single point of a slab in our DFT code, 2 runs (340 atoms): 611 to 697 s each on 60 vCPUs (Intel Xeon).", "r²SCAN+rVV10 relaxation of a slab in our DFT code, 3 runs (160 to 180 atoms): 245 to 279 s each on 16 vCPUs (Intel Xeon).", "r²SCAN+rVV10 single point of a slab in our DFT code, 3 runs (160 to 180 atoms): 77 to 131 s each on 16 vCPUs (AMD EPYC, Intel Xeon)."]}